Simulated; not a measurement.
{"property": "wetting of a surface by a metal: the energies of its first pseudomorphic layers", "metal": "Mo", "substrate": "TiN(111), with a full layer of O in the places of the next N", "series": ["Whole layers on TiN(111), with a full layer of O in the places of the next N, by the metal", "Whole layers of Mo, by the substrate"], "slab": "The slab was cut from the bulk crystal, with 7 atomic layers, of which 4 are Ti. The lowest 3 are held at the bulk's places. A held layer of O covers its back. Its cell has 9 atoms. The full, ordered layer is an idealised ending.", "method": "Plane-wave PAW DFT, with a dipole correction, a 16×16 k-mesh and 0.15 eV of Gaussian smearing, from which the energies are extrapolated to none. r²SCAN+rVV10 (cutoff 570 eV) chose the structures. PBEsol (510 eV), rev-vdW-DF2 (510 eV) and RPBE (510 eV) relaxed those again wherever they give a value, with no wider search. All are on r²SCAN+rVV10's lattice. In the DFT code each final energy had a search for lower electronic states with collinear spins, which doesn't try every magnetic order. There is no spin–orbit, zero-point or thermal term, and no vibrations were calculated. The free atom is in each method's lowest state, which needn't be the real atom's.", "search": "Each layer has one atom in the face's smallest cell. It was relaxed from several symmetric places on each of the lowest stacks so far. Each method then relaxed the best again from a shifted start with no symmetry, while the other places may be saddles. The face's smallest cell allows nothing with a longer period, such as a slightly denser or looser layer, a dislocation, a ripple, or an alloy or antiferromagnetic order within a layer, any of which could lie lower. The clean face is unreconstructed too, which favours wetting where the real one reconstructs.", "definitions": "A layer's energy is the best stack's with it less the best without it, for each atom, over the unstrained bulk metal. If the first is negative, a whole layer is lower than large islands on this bare surface, so the metal wets it in equilibrium. If it's positive, this pseudomorphic layer alone doesn't wet.", "known_errors": "This method missed our own mark against measurements. In r²SCAN+rVV10 the first layer's sign gave the observed growth in 29 of 35 pairs, and wrongly said 'wets' in 1 and 'does not wet' in 5, while guessing that metals alone are wetted gets 29. Most of the latter misses are cobalt's. Real growth needn't be in equilibrium, and no nitride or carbide was among those pairs. On twelve of their own faces, metals' layers, which should be zero, were within 0.04 eV of it (about 1% of their cohesive energies). The smallest cell can hold a layer that isn't stable. ", "layers'_energies_over_the_bulk_metal_eV": {"layer 1": {"r²SCAN+rVV10": 2.35, "PBEsol": 2.33, "rev-vdW-DF2": 2.16, "RPBE": 2.19}, "layer 2": {"r²SCAN+rVV10": -0.24, "PBEsol": -0.23, "rev-vdW-DF2": -0.2, "RPBE": -0.22}, "layer 3": {"r²SCAN+rVV10": 0.75, "PBEsol": 0.72, "rev-vdW-DF2": 0.68, "RPBE": 0.65}}, "agreement_on_the_sign": {"layer 1": "all 4 methods agree", "layer 2": "all 4 methods agree", "layer 3": "all 4 methods agree"}, "first_layer's_change_of_the_surface_energy_J_per_m2": {"r²SCAN+rVV10": 4.87, "PBEsol": 4.83, "rev-vdW-DF2": 4.47, "RPBE": 4.53}, "first_layer's_binding_against_free_atoms_eV": {"r²SCAN+rVV10": 3.64, "PBEsol": 4.79, "rev-vdW-DF2": 4.6, "RPBE": 3.47}, "free_atom's_unpaired_electrons": {"r²SCAN+rVV10": 6.0, "PBEsol": 6.0, "rev-vdW-DF2": 6.0, "RPBE": 6.0}, "bulk_metal_cohesive_energy_eV": {"r²SCAN+rVV10": 5.99, "PBEsol": 7.12, "rev-vdW-DF2": 6.76, "RPBE": 5.65}, "in_r²SCAN+rVV10": {"surface_cell_ang": [[2.587, -1.494], [0.0, 2.987]], "bulk_metal": "bcc, with a = 3.143 Å", "principal_strains_of_the_layers_percent": {"against its own bcc (110)": [16.4, -5.0], "against fcc (111) at the same volume per atom": [6.7, 6.7]}, "clean_slab": {"work_function_eV": 5.64}, "with 1 layer": {"neighbours_beneath_from_the_first_layer_up": ["1 O at 1.97 Å, and straight above O at a depth of 1.97 Å"], "top_layer's_other_places_over_this_one_eV": {"3 O at 2.22 Å, and straight above Ti at a depth of 2.69 Å": 0.53, "3 O at 2.23 Å, and straight above N at a depth of 3.86 Å": 0.72}, "bader_charges_from_the_first_layer_up_e": [0.36], "Hirshfeld_moments_from_the_first_layer_up_muB": [0.0], "top_layer's_d_band_centre_within_-10_to_8_eV_of_the_Fermi_level_eV": -0.06, "work_function_eV": 4.98, "atoms_ang": ["O 0.000 0.000 2.000", "Ti 1.725 0.000 2.950", "N 0.862 1.494 4.170", "Ti 0.000 0.000 5.389", "N 1.725 0.000 6.614", "Ti 0.862 1.494 7.850", "N 0.000 0.000 9.056", "Ti 1.725 0.000 10.221", "O 0.862 1.494 11.350", "Mo 0.862 1.494 13.325"]}, "with 2 layers": {"neighbours_beneath_from_the_first_layer_up": ["1 O at 2.17 Å, and straight above O at a depth of 2.17 Å", "1 Mo at 2.40 Å and 1 Mo at 2.41 Å"], "bader_charges_from_the_first_layer_up_e": [0.33, -0.03], "Hirshfeld_moments_from_the_first_layer_up_muB": [0.0, 0.0], "top_layer's_d_band_centre_within_-10_to_8_eV_of_the_Fermi_level_eV": -0.06, "work_function_eV": 4.2, "atoms_ang": ["O 0.000 0.000 2.000", "Ti 1.725 0.000 2.950", "N 0.862 1.494 4.170", "Ti 0.000 0.000 5.389", "N 1.725 -0.001 6.612", "Ti 0.863 1.492 7.838", "N 0.000 0.000 9.059", "Ti 1.725 -0.001 10.243", "O 0.862 1.493 11.310", "Mo 0.880 1.462 13.481", "Mo 2.172 -0.776 15.366"]}, "with 3 layers": {"neighbours_beneath_from_the_first_layer_up": ["1 O at 2.09 Å, and straight above O at a depth of 2.09 Å", "2 Mo at 2.61 Å", "2 Mo at 2.49 Å, and straight above Mo at a depth of 4.13 Å"], "bader_charges_from_the_first_layer_up_e": [0.33, 0.03, -0.05], "Hirshfeld_moments_from_the_first_layer_up_muB": [0.0, 0.0, 0.0], "top_layer's_d_band_centre_within_-10_to_8_eV_of_the_Fermi_level_eV": -0.19, "work_function_eV": 4.5, "atoms_ang": ["O 0.000 0.000 2.000", "Ti 1.725 0.000 2.950", "N 0.862 1.494 4.170", "Ti 0.000 0.000 5.389", "N 1.725 -0.001 6.612", "Ti 0.863 1.493 7.836", "N 0.000 0.000 9.058", "Ti 1.726 -0.002 10.237", "O 0.862 1.493 11.313", "Mo 0.870 1.479 13.407", "Mo 2.169 -0.773 15.547", "Mo 3.464 -3.017 17.540"]}}, "run_times": ["r²SCAN+rVV10 relaxation of a clean slab (9 atoms): 68 s on 16 vCPUs (AMD EPYC).", "r²SCAN+rVV10 relaxation of whole layers, with the search for lower states, in the DFT code, 19 runs (10 to 12 atoms): 88 to 689 s each on 8 vCPUs (AMD EPYC).", "r²SCAN+rVV10 relaxation of whole layers from a shifted start, with no symmetry, in the DFT code, 3 runs (10 to 12 atoms): 39 to 74 s each on 8 vCPUs (AMD EPYC).", "PBEsol relaxation of a clean slab (9 atoms): 6 s on 16 vCPUs (AMD EPYC).", "PBEsol relaxation of whole layers, with the search for lower states, in the DFT code, 3 runs (10 to 12 atoms): 36 to 100 s each on 8 vCPUs (AMD EPYC).", "PBEsol relaxation of whole layers from a shifted start, with no symmetry, in the DFT code, 3 runs (10 to 12 atoms): 25 to 43 s each on 8 vCPUs (AMD EPYC).", "rev-vdW-DF2 relaxation of a clean slab (9 atoms): 8 s on 16 vCPUs (AMD EPYC).", "rev-vdW-DF2 relaxation of whole layers, with the search for lower states, in the DFT code, 3 runs (10 to 12 atoms): 38 to 153 s each on 8 vCPUs (AMD EPYC).", "rev-vdW-DF2 relaxation of whole layers from a shifted start, with no symmetry, in the DFT code, 3 runs (10 to 12 atoms): 29 to 83 s each on 8 vCPUs (AMD EPYC).", "RPBE relaxation of a clean slab (9 atoms): 7 s on 16 vCPUs (AMD EPYC).", "RPBE relaxation of whole layers, with the search for lower states, in the DFT code, 3 runs (10 to 12 atoms): 33 to 93 s each on 8 vCPUs (AMD EPYC).", "RPBE relaxation of whole layers from a shifted start, with no symmetry, in the DFT code, 3 runs (10 to 12 atoms): 27 to 54 s each on 8 vCPUs (AMD EPYC).", "r²SCAN+rVV10 single point of a clean slab, with the search for lower states, in the DFT code (9 atoms): 57 s on 16 vCPUs (AMD EPYC).", "r²SCAN+rVV10 states of a free atom in the DFT code (1 atoms): 34 s on 8 vCPUs (AMD EPYC).", "r²SCAN+rVV10 relaxation of a bulk metal in the DFT code (1 atoms): 11 s on 8 vCPUs (AMD EPYC).", "PBEsol single point of a clean slab, with the search for lower states, in the DFT code (9 atoms): 28 s on 16 vCPUs (AMD EPYC).", "PBEsol states of a free atom in the DFT code (1 atoms): 13 s on 8 vCPUs (AMD EPYC).", "PBEsol relaxation of a bulk metal in the DFT code (1 atoms): 8 s on 8 vCPUs (AMD EPYC).", "rev-vdW-DF2 single point of a clean slab, with the search for lower states, in the DFT code (9 atoms): 32 s on 16 vCPUs (AMD EPYC).", "rev-vdW-DF2 states of a free atom in the DFT code (1 atoms): 24 s on 8 vCPUs (AMD EPYC).", "rev-vdW-DF2 relaxation of a bulk metal in the DFT code (1 atoms): 8 s on 8 vCPUs (AMD EPYC).", "RPBE single point of a clean slab, with the search for lower states, in the DFT code (9 atoms): 29 s on 16 vCPUs (AMD EPYC).", "RPBE states of a free atom in the DFT code (1 atoms): 12 s on 8 vCPUs (AMD EPYC).", "RPBE relaxation of a bulk metal in the DFT code (1 atoms): 7 s on 8 vCPUs (AMD EPYC)."]}